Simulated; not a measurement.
{"material": "F-43m AlP(100) on Pnma BaCO₃(101)", "family": "junctions of semiconductors and insulators", "design": {"substrate": "BaCO3", "film": "AlP", "fit": 1}, "method": "One abrupt interface between two stoichiometric slabs in vacuum, at 0 K, with the film strained to the substrate. Each crystal was relaxed beforehand in r²SCAN+rVV10 in VASP. The learned potential PET-MAD ranked its faces and endings, and with D3 chose the arrangement, and but for a ferromagnet set the film's thinning and inner displacements and each slab's far face, which DFT holds as they are. r²SCAN+rVV10 in our DFT code (PAW, 480 eV, dipole correction) relaxed up to 6 Å on each side of the interface, and the same atoms of each slab alone, for up to three pairs of endings. The values are those of the pair with the highest work of separation less what its two cuts cost in the potential. Band edges are those of the unstrained bulk crystals in HSE06, plus any spin–orbit shift from r²SCAN in VASP, lined up by the atoms' potentials in each slab's middle, and followed to the interface along any field there.", "check_against_measurements": {"summary": "The valence offsets were compared with published measurements on 103 pairs, whatever face was measured, and the conduction offsets on 40, many of them derived from measured gaps. They were 0.91 and 0.93 eV off (root mean square). Half of the valence offsets were within 0.38 eV, but 19 missed by over 1 eV, and the worst by 3.9 eV. Sorted afterwards, those with a face that is said to be made neutral by a partly filled plane, or with a warning of a field, did no better than predicting no change, and those with a gap of over 6 eV were about 1.2 eV off. The work and the dipole are unchecked. About a fifth of the library was added after this comparison: most of its magnets, ordered alloys and semimetals, every crystal of over 24 atoms, and those with Pr, Nd or a noble gas.", "properties": {"valence offset": {"bar": "missed, with a mean error in a change of 0.92 eV, against a bar of 0.35 and 1.76 for predicting no change", "least_change_taken_as_resolved": "0.95 eV"}, "conduction offset": {"bar": "missed, with a mean error in a change of 0.70 eV, against a bar of 0.35 and 1.42 for predicting no change", "least_change_taken_as_resolved": "0.95 eV"}}}, "known_limit": "Where a line on other endings gives only their values, their warnings weren't printed. Such an ending may have a field, charge in its bands, next to no gap or rearranged atoms, as about half of those in a test of junctions did. Our DFT code often warns that a k-mesh, which is shifted off Γ, lacks the crystal's symmetry. For 107 bulk crystals with that warning, the HSE06 gaps were within 0.1 eV of VASP's. Its effect on the slabs is untested.", "warnings": ["AlP's bare levels, and so the dipole, are those of its partly filled plane, and may be far from a real surface's.", "Nothing tests whether the two crystals would react, or whether this interface could be grown. Other faces, endings or oxygen contents can give very different values."], "caution": "Some of these results are doubtful; see the notes after them.", "substrate": {"formula": "BaCO3", "space_group": "Pnma", "lattice_lengths_A": [6.271, 5.323, 8.919], "face": "(101)", "cells_in_the_ending": 1, "outer_planes_before_relaxing": "O₂, BaC at 0.3 Å, O₃ at 0.9 Å, BaC at 1.2 Å", "hse06_gap_eV": 6.26, "spin_orbit_coupling_included": true, "bare_ionisation_energy_eV": 6.38, "bare_electron_affinity_eV": 0.12}, "film": {"formula": "AlP", "space_group": "F-43m", "lattice_lengths_A": [5.464, 5.464, 5.464], "face": "(100)", "cells_in_the_ending": 2, "outer_planes_before_relaxing": "Al, P₂ at 1.4 Å, Al₂ at 2.7 Å", "hse06_gap_eV": 2.27, "spin_orbit_coupling_included": false, "bare_ionisation_energy_eV": 5.95, "bare_electron_affinity_eV": 3.69}, "fit": "4 cells of AlP(100) on 1 of BaCO₃(101), with [010] along [010], in 58.0 Å² and 136 atoms; the film is strained by −0.2% and −2.6% in the plane and +1.4% along its normal", "values": {"valence_offset_eV": 3.35, "conduction_offset_eV": -0.65, "work_of_separation_J_per_m2": 1.09, "shortest_distance_across_A": 1.83, "interface_dipole_eV": 2.92, "alignment": "straddling (type I), with the lower conduction edge in AlP and the higher valence edge in AlP"}, "standard_errors": {}, "definitions": {"valence_offset_eV": "The film's valence edge less the substrate's.", "conduction_offset_eV": "The film's conduction edge less the substrate's.", "work_of_separation_J_per_m2": "The energy to part the interface into two relaxed slabs, with the film still strained.", "shortest_distance_across_A": "The shortest distance between an atom of the substrate and one of the film.", "interface_dipole_eV": "How far joining raises the film's levels against the substrate's, from where a common vacuum level puts them."}, "search": ["the learned potential PET-MAD, with D3's dispersion, relaxed 32 placings of 2 pairs of endings, and has a work of separation of 1.15 J/m² for this one", "BaCO₃ ends, before relaxing and in one cell of its face, in O₂, BaC at 0.3 Å, O₃ at 0.9 Å, BaC at 1.2 Å", "AlP(100) is made neutral by a partly filled outer plane, and ends, before relaxing and in 2 cells of its face, in Al, P₂ at 1.4 Å, Al₂ at 2.7 Å"], "other_endings": ["in the same DFT with AlP ending in P, Al₂ at 1.4 Å, P₂ at 2.7 Å, which ranks 0.60 J/m² behind: valence offset +1.83 eV, conduction offset −2.17 eV, dipole +2.79 eV and work of separation 0.79 J/m²"], "bonding": "shortest distance across 1.83 Å (Al–O, the film's atom first); contacts within 1.17 times their covalent radii and 0.7 Å of both atoms' shortest: Al–O 3.4 per nm² at 1.83–1.85 Å, P–Ba 5.2 per nm² at 3.09–3.36 Å", "structure": {"cell_A": [[5.323, 0.0, 0.0], [0.0, 10.903, 0.0], [0.0, 0.0, 51.84]], "symbols": "O O Ba C O O O Ba C O O C Ba O O O C Ba O O O O Ba C O O O Ba C O O C Ba O O O C Ba O O O O Ba C O O O Ba C O O C Ba O O O C Ba O O O O Ba C O O O Ba C O O C Ba O O O C Ba O O Al P P Al Al P P Al Al P P Al Al P P Al Al P P Al Al P P Al Al P P Al Al P P Al Al P P Al Al P P Al Al P P Al Al P P Al Al P P Al Al P P Al", "substrate_atoms": 80, "positions_from_the_learned_potential_A": [[5.11, 10.7, 6.72], [2.86, 10.71, 6.71], [1.32, 2.09, 7.08], [3.98, 0.34, 7.01], [0.21, 4.52, 7.53], [2.44, 4.51, 7.54], [3.98, 1.5, 7.62], [1.33, 8.83, 7.82], [1.33, 5.09, 7.8], [1.33, 6.25, 8.4], [3.99, 8.29, 8.67], [3.99, 9.29, 9.46], [3.99, 5.66, 9.43], [1.33, 2.11, 9.7], [5.1, 9.82, 9.85], [2.87, 9.82, 9.84], [1.33, 3.22, 10.37], [3.99, 1.45, 10.41], [0.21, 3.75, 10.72], [2.45, 3.74, 10.73], [5.11, 7.01, 11.74], [2.87, 7.01, 11.74], [1.33, 9.32, 12.07], [3.99, 7.54, 12.12], [0.21, 0.95, 12.61], [2.45, 0.95, 12.61], [3.99, 8.63, 12.82], [1.33, 5.1, 12.93], [1.33, 1.48, 12.98], [1.33, 2.51, 13.77], [3.99, 4.62, 13.84], [3.99, 5.65, 14.62], [3.99, 2.04, 14.68], [1.33, 9.41, 14.78], [5.11, 6.18, 14.99], [2.87, 6.18, 14.99], [1.33, 10.49, 15.49], [3.99, 8.71, 15.54], [0.21, 0.12, 15.86], [2.45, 0.12, 15.86], [5.11, 3.4, 16.88], [2.87, 3.4, 16.88], [1.33, 5.72, 17.2], [3.99, 3.93, 17.25], [0.21, 8.25, 17.74], [2.45, 8.25, 17.74], [3.99, 5.02, 17.95], [1.33, 1.49, 18.06], [1.33, 8.78, 18.11], [1.33, 9.81, 18.9], [3.99, 1.01, 18.97], [3.99, 2.04, 19.75], [3.99, 9.33, 19.81], [1.33, 5.8, 19.91], [5.11, 2.57, 20.12], [2.87, 2.57, 20.12], [1.33, 6.89, 20.62], [3.99, 5.11, 20.67], [0.22, 7.43, 20.98], [2.44, 7.39, 21.03], [5.14, 10.64, 22.05], [2.9, 10.63, 22.17], [1.35, 2.11, 22.27], [4.03, 0.28, 22.45], [0.29, 4.77, 22.8], [2.5, 4.55, 23.04], [4.06, 1.4, 23.09], [1.3, 8.68, 23.19], [1.39, 5.16, 23.33], [1.4, 6.13, 24.18], [3.99, 8.06, 24.07], [3.95, 8.8, 25.1], [4.08, 5.57, 25.06], [1.65, 1.64, 25.05], [4.86, 9.65, 25.35], [2.89, 8.65, 25.89], [1.47, 2.82, 25.46], [4.27, 1.23, 25.8], [0.39, 3.44, 25.31], [2.48, 3.43, 26.1], [2.03, 6.53, 45.13], [0.52, 2.64, 45.13], [3.57, 4.99, 45.13], [4.7, 6.54, 43.69], [2.04, 3.81, 43.7], [3.36, 2.44, 42.28], [0.73, 5.19, 42.29], [2.05, 1.09, 40.89], [4.71, 3.82, 40.92], [0.71, 2.45, 39.52], [3.38, 5.17, 39.52], [4.71, 1.09, 38.14], [2.04, 3.81, 38.14], [3.38, 2.45, 36.75], [0.71, 5.17, 36.75], [2.04, 6.54, 35.37], [4.71, 3.81, 35.37], [0.71, 2.45, 33.98], [3.38, 5.17, 33.98], [4.7, 1.08, 32.59], [2.04, 3.82, 32.6], [3.35, 2.45, 31.24], [0.73, 5.2, 31.23], [2.01, 1.06, 29.87], [4.69, 3.85, 29.87], [0.55, 2.33, 28.51], [3.55, 5.37, 28.44], [2.12, 3.79, 27.86], [2.03, 1.08, 45.13], [0.52, 8.09, 45.13], [3.57, 10.44, 45.13], [4.7, 1.09, 43.69], [2.04, 9.26, 43.7], [3.36, 7.89, 42.28], [0.73, 10.64, 42.29], [2.05, 6.54, 40.89], [4.71, 9.27, 40.92], [0.71, 7.9, 39.52], [3.38, 10.63, 39.52], [4.71, 6.54, 38.14], [2.04, 9.26, 38.14], [3.38, 7.9, 36.75], [0.71, 10.63, 36.75], [2.04, 1.09, 35.37], [4.71, 9.26, 35.37], [0.71, 7.9, 33.98], [3.38, 10.63, 33.98], [4.69, 6.55, 32.58], [2.06, 9.25, 32.59], [3.39, 7.91, 31.19], [0.7, 10.59, 31.24], [2.01, 6.58, 29.77], [4.78, 9.22, 29.76], [0.59, 7.75, 28.25], [3.47, 10.73, 28.5], [2.33, 9.04, 27.58]], "relaxed_positions_A": [[5.11, 10.7, 6.72], [2.86, 10.71, 6.71], [1.32, 2.09, 7.08], [3.98, 0.34, 7.01], [0.21, 4.52, 7.53], [2.44, 4.51, 7.54], [3.98, 1.5, 7.62], [1.33, 8.83, 7.82], [1.33, 5.09, 7.8], [1.33, 6.25, 8.4], [3.99, 8.29, 8.67], [3.99, 9.29, 9.46], [3.99, 5.66, 9.43], [1.33, 2.11, 9.7], [5.1, 9.82, 9.85], [2.87, 9.82, 9.84], [1.33, 3.22, 10.37], [3.99, 1.45, 10.41], [0.21, 3.75, 10.72], [2.45, 3.74, 10.73], [5.11, 7.01, 11.74], [2.87, 7.01, 11.74], [1.33, 9.32, 12.07], [3.99, 7.54, 12.12], [0.21, 0.95, 12.61], [2.45, 0.95, 12.61], [3.99, 8.63, 12.82], [1.33, 5.1, 12.93], [1.33, 1.48, 12.98], [1.33, 2.51, 13.77], [3.99, 4.62, 13.84], [3.99, 5.65, 14.62], [3.99, 2.04, 14.68], [1.33, 9.41, 14.78], [5.11, 6.18, 14.99], [2.87, 6.18, 14.99], [1.33, 10.49, 15.49], [3.99, 8.71, 15.54], [0.21, 0.12, 15.86], [2.45, 0.12, 15.86], [5.11, 3.4, 16.88], [2.87, 3.4, 16.88], [1.33, 5.72, 17.2], [3.99, 3.93, 17.25], [0.21, 8.25, 17.74], [2.45, 8.25, 17.74], [3.99, 5.02, 17.95], [1.33, 1.49, 18.06], [1.33, 8.78, 18.11], [1.33, 9.81, 18.9], [3.99, 1.01, 18.97], [3.99, 2.04, 19.75], [3.99, 9.33, 19.81], [1.33, 5.8, 19.91], [5.11, 2.57, 20.12], [2.87, 2.57, 20.12], [1.33, 6.89, 20.62], [3.99, 5.11, 20.67], [0.22, 7.43, 20.97], [2.45, 7.4, 21.01], [5.13, 10.65, 22.02], [2.9, 10.64, 22.12], [1.34, 2.11, 22.31], [4.03, 0.29, 22.41], [0.32, 4.8, 22.74], [2.53, 4.56, 23.0], [4.06, 1.4, 23.05], [1.31, 8.68, 23.22], [1.42, 5.17, 23.29], [1.42, 6.13, 24.15], [4.01, 8.04, 23.99], [3.97, 8.81, 25.01], [4.1, 5.56, 25.08], [1.7, 1.58, 25.03], [4.88, 9.64, 25.25], [2.88, 8.7, 25.77], [1.51, 2.78, 25.4], [4.3, 1.21, 25.82], [0.44, 3.41, 25.17], [2.49, 3.4, 26.06], [2.03, 6.53, 45.1], [0.51, 2.63, 45.1], [3.57, 4.98, 45.1], [4.7, 6.53, 43.67], [2.04, 3.81, 43.68], [3.36, 2.43, 42.26], [0.72, 5.18, 42.27], [2.04, 1.08, 40.87], [4.71, 3.81, 40.89], [0.71, 2.44, 39.5], [3.37, 5.17, 39.5], [4.7, 1.08, 38.11], [2.04, 3.8, 38.11], [3.37, 2.44, 36.73], [0.71, 5.17, 36.73], [2.04, 6.53, 35.34], [4.7, 3.8, 35.34], [0.71, 2.44, 33.96], [3.37, 5.17, 33.96], [4.7, 1.07, 32.57], [2.04, 3.81, 32.58], [3.35, 2.44, 31.2], [0.73, 5.2, 31.19], [2.01, 1.04, 29.84], [4.7, 3.83, 29.85], [0.54, 2.32, 28.46], [3.57, 5.36, 28.4], [2.11, 3.78, 27.83], [2.03, 1.07, 45.1], [0.51, 8.08, 45.1], [3.57, 10.43, 45.1], [4.7, 1.08, 43.67], [2.04, 9.26, 43.68], [3.36, 7.89, 42.26], [0.72, 10.64, 42.27], [2.04, 6.53, 40.87], [4.71, 9.26, 40.89], [0.71, 7.89, 39.5], [3.37, 10.62, 39.5], [4.7, 6.53, 38.11], [2.04, 9.26, 38.11], [3.37, 7.89, 36.73], [0.71, 10.62, 36.73], [2.04, 1.08, 35.34], [4.7, 9.26, 35.34], [0.71, 7.89, 33.96], [3.37, 10.62, 33.96], [4.69, 6.54, 32.56], [2.06, 9.24, 32.57], [3.39, 7.9, 31.14], [0.69, 10.58, 31.21], [2.02, 6.57, 29.74], [4.79, 9.2, 29.73], [0.62, 7.75, 28.19], [3.47, 10.72, 28.46], [2.33, 9.04, 27.49]], "largest_force_eV_per_A": 0.045}, "notes_on_the_results": {"warnings": ["The interface has rearranged, moving an atom of O in BaCO₃ by 1.3 Å. The work includes that, and another search could end elsewhere."]}, "run_times": ["structure search with the learned potential PET-MAD and D3 (136 atoms): 412 s on 16 vCPUs (AMD EPYC).", "r²SCAN+rVV10 potentials and edges of a bulk crystal in our DFT code, 2 runs (2 to 20 atoms): 6 to 12 s each on 16 vCPUs (AMD EPYC).", "HSE06 band edges of a bulk crystal in our DFT code, 2 runs (2 to 20 atoms): 4 to 8 s each on 16 vCPUs (AMD EPYC).", "r²SCAN+rVV10 relaxation of a slab in our DFT code, 5 runs (56 to 136 atoms): 34 to 369 s each on 16 vCPUs (AMD EPYC).", "r²SCAN+rVV10 single point of a slab in our DFT code, 5 runs (56 to 136 atoms): 17 to 80 s each on 16 vCPUs (AMD EPYC, Intel Xeon)."]}